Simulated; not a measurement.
{"formula": "La3Y3Al22", "space_group": "Cm", "property": "plasma frequency and Fermi velocity", "method": {"name": "r²SCAN", "program": "The DFT code and BoltzTraP2 26.3.1", "known_error": "In our tests on 28 metals, its plasma frequencies missed the measured ones by 13% in the median and were mostly too high, most of all in the magnets Fe and FeSn, at 1.7 and 2.6 times the measured."}, "notes": ["BoltzTraP2 interpolated the bands from 6258 irreducible k-points. The sums over the Fermi surface are at 300 K, without spin–orbit coupling. The plasma frequency is Drude's, unscreened. All electrons are taken to have one mean free path λ, which isn't calculated. Correlations that make electrons heavier are left out."], "structure": {"cell": {"a": 16.274, "b": 4.419, "c": 16.26, "beta": 105.08}, "sites": [["La", "2a", 0, 0, 0], ["La", "2a", 0.1865, 0, 0.8141], ["La", "2a", 0.5008, 0, 0.4996], ["Y", "2a", 0.3431, 0, 0.655], ["Y", "2a", 0.6859, 0, 0.314], ["Y", "2a", 0.8435, 0, 0.159], ["Al", "2a", 0.0479, 0, 0.227], ["Al", "2a", 0.095, 0, 0.405], ["Al", "2a", 0.142, 0, 0.5847], ["Al", "2a", 0.1963, 0, 0.1759], ["Al", "2a", 0.1998, 0, 0.0156], ["Al", "2a", 0.273, 0, 0.4522], ["Al", "2a", 0.3277, 0, 0.3069], ["Al", "2a", 0.3585, 0, 0.0088], ["Al", "2a", 0.4129, 0, 0.8583], ["Al", "2a", 0.4888, 0, 0.3008], ["Al", "2a", 0.4912, 0, 0.1416], ["Al", "2a", 0.5453, 0, 0.7268], ["Al", "2a", 0.5932, 0, 0.9073], ["Al", "2a", 0.6406, 0, 0.09], ["Al", "2a", 0.6944, 0, 0.6703], ["Al", "2a", 0.6997, 0, 0.5096], ["Al", "2a", 0.7732, 0, 0.9554], ["Al", "2a", 0.8274, 0, 0.8038], ["Al", "2a", 0.8593, 0, 0.5074], ["Al", "2a", 0.914, 0, 0.3595], ["Al", "2a", 0.9869, 0, 0.8001], ["Al", "2a", 0.9922, 0, 0.6408]], "relaxed_in": "r²SCAN", "starting_structure": "a guess, made by putting other elements into another crystal's structure, and relaxing or resizing it with learned potentials"}, "values": {"plasma_frequency_eV": 3.43, "rms_fermi_velocity_1e5_m_per_s": 5.69, "resistivity_times_mean_free_path_1e-16_ohm_m2": 26.7, "lowest_plasma_frequency_eV": 3.3, "highest_plasma_frequency_eV": 3.5, "resistivity_times_mean_free_path_along_best_axis_1e-16_ohm_m2": 24.6, "resistivity_times_mean_free_path_along_worst_axis_1e-16_ohm_m2": 28.6}, "ground_state": {"method": "r²SCAN", "program": "dft", "energy_above_hull_meV_per_atom": 23, "magnetic_order": "none"}, "notes_on_the_results": {"notes": ["The plasma frequency is 3.50 eV along b, 3.48 at 8° from [10−1] and 3.30 at 8° from [101], with a root mean square of 3.43. On their own k-mesh, these sums have 0.28 states per eV and atom at the Fermi level.", "The resistivity times λ is 24.6 × 10⁻¹⁶ Ω m² along b, 27.2 at 17° from the normal to the bc plane and 28.6 at 17° from c, with a harmonic mean of 26.7."]}, "run_times": {"this_property": ["r²SCAN single point with band energies, 18 runs (28 atoms, 80 k-points): from 29 s (bands at 43 k-points) to 3.6 min (bands at 1,043 k-points) on 16 vCPUs, summing to 37 min.", "BoltzTraP2, band interpolation and Boltzmann transport, 5 runs (28 atoms): from 4 s (11 bands, 43 irreducible k-points) to 33 s (12 bands, 2,308 irreducible k-points) on 4 vCPUs (AMD EPYC), summing to 56 s.", "BoltzTraP2, band interpolation and Boltzmann transport (28 atoms, 12 bands, 6,258 irreducible k-points): 85 s on 32 vCPUs (AMD EPYC).", "Together these used 11 vCPU-hours."]}}